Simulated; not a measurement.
{"formula": "Sc3Ni6In2", "space_group": "Im-3m", "property": "Bader charges", "method": {"name": "r²SCAN, with Bader's analysis of the density", "program": "our DFT code", "known_error": "In our tests on over 100 crystals, our DFT code's and VASP's mean charges of an element differed by 0.01 e in the median, and by about 0.3 e at most, in perchlorates, where our DFT code's match a calculation with all the electrons."}, "notes": ["A Bader charge is not an oxidation state: in a salt it's usually smaller, and in an alloy it also counts how the atoms share the space.", "Our own script averages the atoms' charges, and gives any maximum of the density on a bond between two like atoms of a non-metal or metalloid to those atoms.", "Electrons between the atoms, as in an electride, count as an atom's unless the density has a maximum there."], "structure": {"cell": {"a": 8.818}, "sites": [["Sc", "12e", 0.2938, 0, 0], ["Ni", "24h", 0, 0.3507, 0.3507], ["In", "8c", 0.25, 0.25, 0.25]], "relaxed_in": "r²SCAN", "starting_structure": "a guess, made by putting other elements into a known structure and scaling its cell"}, "values": {"mean_charges_e": {"Sc": 1.42, "Ni": -0.55, "In": -0.46}, "mean_basin_volumes_Å3": {"Sc": 13.3, "Ni": 14.1, "In": 23.4}}, "ground_state": {"method": "r²SCAN", "program": "our DFT code", "energy_above_hull_meV_per_atom": 78, "magnetic_order": "none"}, "run_times": {"this_property": ["Our DFT code, r²SCAN single point with Bader charges (22 atoms, 7×7×7 k-mesh): 78 s on 4 vCPUs (Intel Xeon)."]}}